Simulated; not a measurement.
{"property": "local vibrational modes of a defect", "host": "β-Si₃N₄", "formula": "Si3N4", "defect": "an interstitial N", "symbol": "N_i", "charge": "+1", "space_group_of_the_host": "P6_3/m", "series": ["Local modes of an interstitial atom in β-Si₃N₄", "Local modes of N_i in β-Si₃N₄, by charge", "Local modes of N_i(+1) across hosts"], "method": "Every value is calculated by DFT, and not measured, in the plane-wave PAW program VASP 6.6.1, and is in the meta-GGA r²SCAN unless it's under another method's name. The cell has 84 sites, on the lattice of r²SCAN in our DFT code, with one mean-value k-point, a cutoff of 500 eV and the PAW files N_GW_new and Si. Its charge has a uniform background, and its forces no correction for that. Each run began with a rough one in PBEsol, from neutral atoms, whose mismatch in charge can set off a BRMIX warning there. The form and spin that it starts from were the lowest at this charge in HSE06, in a search of many sites, shapes and spins in our DFT code, in which this charge is stable for some Fermi levels. That leaves out states whose carrier spreads into the host's bands. Such a search misses a lower form in about 4% of cases. r²SCAN relaxed that start, and moved the light atom (N#1) by ±0.02 Å along three axes. The other force constants began as the perfect supercell's in r²SCAN, with guessed springs for new bonds. Those that a local mode needs were then calculated, by further moves along it, until at least 95% of it lay along calculated moves. That analysis is by our own code. To compare methods, the screened hybrid HSE06 and the GGAs PBEsol and RPBE were each set to relax the defect in that cell, and to move it there along the highest of those modes, up to three (only the highest of a degenerate set), allowing for a small change in their shape. All keep that one lattice. Each method's own would change its values. There is no dispersion term, spin–orbit coupling, temperature or zero-point expansion of the lattice.", "lab_check": "For modes of heavier atoms, r²SCAN passed a check against 45 measured lines in semiconductors, with none in an oxide. It found no mode for one. Its harmonic values of the rest were 2.0% off on average and 9% at worst, and its changes between defects in one host were 8% off, with the right sign in 269 of the 270 that were over 3%. HSE06 was about 2% off, and PBEsol and RPBE 3 to 4% too low. Over both H and heavier atoms, 45 isotope shifts were 4.6% off. Most of the measured lines were read in abstracts, reviews and tables, and no mode in a gap of the host's bands was among them.", "known_error": "In 95 defects in oxides, nitrides and other crystals with wide gaps, a cell of about twice this size changed local modes by 0.5% on average and 2.6% at most, but for one that relaxed otherwise. A 2×2×2 k-mesh changed those of about 120 defects by 0.2% on average and 3% at most. Harder PAW files at 950 eV changed 115 defects' modes by 0.5% on average and 7% at most. Moving every atom changed three defects' by at most 0.2%. A mode near a band's edge can count as local in one cell and not in another, and one can be missed if it's weakly localised, above all in a gap, or if it lies mostly on a displaced neighbour. Under 1,000 cm⁻¹ HSE06's values, which come from its forces, are now and then rough. ", "definitions": "A local mode here lies outside the perfect crystal's phonon bands (over 1% above their top, or in a gap and 2.5% clear of them), and has at least 30% of its kinetic energy on the light atoms and their neighbours. The defect's other atoms may have modes of their own, which are given apart, and only where they were calculated and lie over 2% above the bands. The point group is that of the atoms within about 3 Å of the defect, to 0.05 Å. Modes that it makes degenerate are given as one, at their mean, since the cell's shape and its k-points can split them, and can lower the point group too. Wavenumbers are harmonic unless they're called anharmonic, and are for each element's commonest isotope. Whether a mode shows in infrared absorption or Raman scattering isn't calculated. A light atom's force constants and own wavenumbers are with every other atom held, along its three principal axes, and aren't lines of a spectrum. Its quartiles are those of the wavenumbers among which its kinetic energy along that axis is shared once all atoms move. Inside the host's bands these are rough, since they rest mostly on the perfect crystal's force constants, and are no sharp lines. A small v is a vacancy.", "notes": ["In the search r²SCAN preferred a somewhat different structure, so in r²SCAN this one may be metastable.", "HSE06 has no value for a mode that may mix strongly with others in that method, or that it found unstable."], "structure_in_r²SCAN": {"shape": "One N lies 0.65 Å from a 3-fold site of N, with 1 N at 1.25 Å and 2 Si at 1.77 to 1.84 Å. Of the host's other atoms, these have drawn apart: Si–N from 1.73 to 2.74 Å.", "point_group": "C1", "atoms_Å": {"N#1": "0.000 0.000 0.000", "N#2": "0.526 -1.068 0.368", "Si#3": "0.613 1.661 0.085", "Si#4": "-1.324 -1.266 0.133"}, "largest_force_left_eV/Å": 0.008}, "electrons_in_r²SCAN": {"net_spin_μB": 0, "least_gap_within_one_spin_at_the_k_point_eV": 1.22, "energies_of_other_net_spins_above_it_unrelaxed_eV": {"2 μB": 0.78}}, "top_of_the_host's_phonon_bands_in_r²SCAN": "1121 cm⁻¹, from the force constants of a perfect cell of 168 sites. Those lack the long-range field of the longest longitudinal optical waves, which may lie higher, or in a gap. Without that field a gap among the optical bands can also close, and a mode in it then isn't listed.", "local_modes": [{"r²SCAN_wavenumber_cm⁻¹": 1648, "degeneracy": 1, "lies": "47% above the host's phonon bands", "motion": "It mainly stretches N#2–N#1.", "shares_of_its_kinetic_energy": {"N#1": 0.5, "N#2": 0.5}, "moves_for_a_longest_of_1": {"N#1": "-0.33 0.91 -0.23", "N#2": "0.50 -0.83 0.24", "Si#4": "-0.05 -0.02 0.00"}, "changes_of_bonds_with_those_moves": {"N#1–N#2": 1.99, "N#1–Si#3": -0.75, "N#1–Si#4": 0.46}, "direction_of_N#1's_move": "77° from the c axis", "isotopes_in_r²SCAN": [{"change": "¹⁵N in place of ¹⁴N at N#1", "wavenumber_cm⁻¹": 1620, "shift_cm⁻¹": -27.3}, {"change": "¹⁵N in place of ¹⁴N at N#2", "wavenumber_cm⁻¹": 1621, "shift_cm⁻¹": -27.2}], "by_method_cm⁻¹": {"r²SCAN": 1648, "HSE06": 1816, "PBEsol": 1540, "RPBE": 1541}, "methods'_range_as_%_of_their_mean": 16.8}, {"r²SCAN_wavenumber_cm⁻¹": 773, "degeneracy": 1, "lies": "in the gap between the host's phonon bands, from 735 to 854 cm⁻¹, but so near them that the longest longitudinal optical waves, which the cell lacks, may reach it", "motion": "It mainly stretches Si#3–N#1.", "shares_of_its_kinetic_energy": {"N#1": 0.52, "Si#3": 0.15, "N#2": 0.13, "Si#4": 0.04}, "moves_for_a_longest_of_1": {"N#1": "-0.73 -0.68 -0.07", "N#2": "0.46 -0.19 -0.03", "Si#3": "0.21 0.32 0.02", "Si#4": "0.19 -0.02 0.05"}, "changes_of_bonds_with_those_moves": {"N#1–Si#3": 1.26, "N#1–Si#4": -1.11}, "direction_of_N#1's_move": "86° from the c axis", "isotopes_in_r²SCAN": [{"change": "¹⁵N in place of ¹⁴N at N#1", "wavenumber_cm⁻¹": 760, "shift_cm⁻¹": -12.3}], "by_method_cm⁻¹": {"r²SCAN": 773, "PBEsol": 800, "RPBE": 784}, "methods'_range_as_%_of_their_mean": 3.5}], "light_atoms_in_r²SCAN": [{"atom": "N#1", "neighbours_Å": {"N#2": 1.246, "Si#3": 1.772, "Si#4": 1.837}, "principal_axes": [{"axis": "-0.30 0.93 -0.21", "force_constant_eV/Å²": 76.5, "own_wavenumber_cm⁻¹": 1219, "quartiles_cm⁻¹": [540, 950, 1650]}, {"axis": "0.93 0.33 0.14", "force_constant_eV/Å²": 23.3, "own_wavenumber_cm⁻¹": 673, "quartiles_cm⁻¹": [560, 740, 770]}, {"axis": "-0.20 0.15 0.97", "force_constant_eV/Å²": 7.7, "own_wavenumber_cm⁻¹": 387, "quartiles_cm⁻¹": [240, 340, 450]}]}], "bonds_by_method_Å": {"N#1–N#2": {"r²SCAN": 1.246, "HSE06": 1.224, "PBEsol": 1.268, "RPBE": 1.269}}, "host_crystal": {"primitive_cell_Å": ["0.0000 0.0000 -2.9061", "3.8027 -6.5865 0.0000", "-7.6055 0.0000 0.0000"], "supercell_matrices": {"84 sites": [[2, 1, 0], [2, -1, -1], [-2, 0, -1]]}}, "run_times": ["r²SCAN relaxation, force constants and local modes, in VASP, in the small cell (85 atoms): 1,485 s on 16 vCPUs (AMD EPYC).", "HSE06 relaxation and displacements, in VASP, in the small cell (85 atoms): 2,066 s on 16 vCPUs (AMD EPYC).", "PBEsol relaxation and displacements, in VASP, in the small cell (85 atoms): 462 s on 16 vCPUs (Intel Xeon).", "RPBE relaxation and displacements, in VASP, in the small cell (85 atoms): 376 s on 16 vCPUs (AMD EPYC).", "r²SCAN single point at another spin, in VASP, in the small cell (85 atoms): 116 s on 16 vCPUs (AMD EPYC)."]}